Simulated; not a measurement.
{"formula": "Fr2PCl5", "space_group": "I4mm", "property": "relaxed structure and formation energy", "method": {"name": "r²SCAN+rVV10", "program": "dft", "known_error": "On compounds with a large volume per atom in our tests, it missed measured formation enthalpies by 0.06 eV per atom and volumes by 1.7% on average."}, "notes": ["A learned potential took the relaxation's first steps, and DFT finished it. No distortion of lower symmetry was looked for, except any that an order of spins or orbitals brings, so the crystal may be unstable against one.", "The values with spin–orbit coupling rest on a further run, with no atom moved. All the others leave it out.", "The hull is built from a list of measured and predicted phases of these elements, in the same method. Most of those were relaxed by a learned potential and then loosely by DFT, which in a few left the potential's cell as it was.", "A label such as Cl1 counts that element's sites, in the structure's order.", "Our list of phases has no other structure of this formula, so none was compared.", "Nearly all the compounds of Fr from which the hull is built are copies of like elements' compounds, so a missing competing phase is likelier than usual.", "Francium has no stable isotope, so this crystal is radioactive.", "The gap of a halide in r²SCAN+rVV10 is typically 25 to 35% too narrow, by our tests."], "values": {"formation_energy_eV_per_atom": -1.547, "energy_above_hull_meV_per_atom": 34, "band_gap_eV": 3.21, "gap_is_direct": false, "least_direct_gap_eV": 3.37, "density_g_per_cm3": 3.96, "volume_Å3_per_atom": 34.32, "magnetic_order": "none", "formation_energy_with_spin_orbit_eV_per_atom": -1.547, "band_gap_with_spin_orbit_eV": 3.2, "least_direct_gap_with_spin_orbit_eV": 3.37, "dimensions_of_bonding": 3, "is_polar": true, "nearest_neighbours_Å": {"P–Cl": 2.09, "Fr–Cl": 3.59}, "neighbours": {"Fr": "10 Cl (4 at 3.59, 4 at 3.60 and 2 at 3.82 Å)", "P": "5 Cl (1 at 2.09 and 4 at 2.43 Å)", "Cl1": "1 P at 2.09 Å and 4 Fr at 3.82 Å", "Cl2": "1 P at 2.43 Å and 4 Fr (2 at 3.59 and 2 at 3.60 Å)"}, "lowest_mixture_of_other_formulas": [{"formula": "Fr3P2Cl9", "space_group": "P-3m1", "share_of_atoms": 0.875, "formation_energy_eV_per_atom": -1.484, "structure_is_by_analogy": true}, {"formula": "FrCl", "space_group": "Pm-3m", "share_of_atoms": 0.125, "formation_energy_eV_per_atom": -2.266, "structure_is_by_analogy": true}], "energy_above_that_mixture_meV_per_atom": 34}, "structure": {"cell": {"a": 7.63, "c": 9.434}, "sites": [["Fr", "4b", 0, 0.5, 0], ["P", "2a", 0, 0, 0.2426], ["Cl", "2a", 0, 0, 0.0208], ["Cl", "8c", 0.225, 0.225, 0.2497]], "relaxed_in": "r²SCAN+rVV10", "before_relaxation": {"source": "a guess, made by putting other elements into another crystal's structure, with its cell estimated from like compounds, by learned potentials and a fit to DFT's volumes", "space_group": "I4mm", "cell": {"a": 7.753, "c": 9.382}, "sites": [["Fr", "4b", 0, 0.5, 0], ["P", "2a", 0, 0, 0.2428], ["Cl", "2a", 0, 0, 0.0178], ["Cl", "8c", 0.2249, 0.2249, 0.2502]]}}, "notes_on_the_results": {"notes": ["The formation energy is relative to bcc Fr (a calculated form, as the solid has never been made), black P (measured enthalpies usually start from red P or else from white P, which lies higher) and Cl₂ molecules.", "The relaxed crystal is itself among the listed phases, one built by analogy with a form of Cs₂PCl₅.", "No moments survive from a start with parallel spins.", "The band gap is indirect, from the zone-boundary point k = (0.5, 0.5, 0.5) to the zone-boundary point k = (0.5, 0, 0.5). The least direct gap lies at the zone-boundary point k = (0.5, 0, 0.5). Here k is in the reciprocal axes of the conventional cell."]}, "run_times": {"relaxation_and_ground_state": ["The learned potential PET-MAD, first guess at the structure, which DFT may not use (8 atoms): 9 s on 4 vCPUs (AMD EPYC).", "r²SCAN+rVV10 single point, 3 runs (8 atoms): from 28 s (3×3×3 k-mesh) to 62 s (45 k-points, spin-polarised) on 4 vCPUs (Intel Xeon), summing to 2.2 min.", "r²SCAN+rVV10 relaxation (8 atoms, 45 k-points, 5 steps): 2.1 min on 4 vCPUs (Intel Xeon).", "r²SCAN+rVV10 single point with band energies, 2 runs (8 atoms, 45 k-points): 47 s (bands at 37 k-points) and 53 s (bands at 28 k-points) on 4 vCPUs (Intel Xeon).", "r²SCAN+rVV10+SOC single point with band energies (8 atoms, 3×3×3 k-mesh, bands at 10 k-points): 37 s on 16 vCPUs (Intel Xeon).", "Together these used 34 vCPU-minutes."]}}